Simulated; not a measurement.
{"material": "Pm-3m PbTiO₃(100) on Fm-3m SrO(100)", "family": "junctions of semiconductors and insulators", "design": {"substrate": "SrO", "film": "PbTiO3 Pm-3m", "fit": 1}, "method": "One abrupt interface between two stoichiometric slabs in vacuum, at 0 K, with the film strained to the substrate. Indices are on the axes of each space group's standard setting. Each crystal was relaxed beforehand in r²SCAN+rVV10 in VASP. The learned potential PET-MAD ranked its faces and endings, and with D3 chose the arrangement, and but for magnetic metals and some other magnets set the film's thinning and inner displacements and each slab's far face, which DFT holds as they are. r²SCAN+rVV10 in our DFT code (PAW, 480 eV, dipole correction) relaxed up to 6 Å on each side of the interface, and the same atoms of each slab alone, for up to three pairs of endings. The values are those of the pair with the highest work of separation less the cost of its two cuts, which is the potential's less what the bare slabs gain in DFT. Band edges are those of the unstrained bulk crystals in HSE06, plus any spin–orbit shift from r²SCAN in VASP, lined up by the atoms' potentials in each slab's middle, and followed to the interface along any field there.", "check_against_measurements": {"summary": "The valence offsets were compared with published measurements on 103 pairs, whatever face was measured, and the conduction offsets on 40, many of them derived from measured gaps. They were 0.91 and 0.93 eV off (root mean square). Half of the valence offsets were within 0.38 eV, but 19 missed by over 1 eV, and the worst by 3.9 eV. Sorted afterwards, those with a face that is said to be made neutral by a partly filled plane, or with a warning of a field, did no better than predicting no change, and those with a gap of over 6 eV were about 1.2 eV off. The work and the dipole are unchecked. About a fifth of the library was added after this comparison: most of its magnets, ordered alloys and semimetals, every crystal of over 24 atoms, and those with Pr, Nd or a noble gas.", "properties": {"valence offset": {"bar": "missed, with a mean error in a change of 0.92 eV, against a bar of 0.35 and 1.76 for predicting no change", "least_change_taken_as_resolved": "0.95 eV"}, "conduction offset": {"bar": "missed, with a mean error in a change of 0.70 eV, against a bar of 0.35 and 1.42 for predicting no change", "least_change_taken_as_resolved": "0.95 eV"}}}, "known_limit": "Our DFT code often warns that a k-mesh, which is shifted off Γ, lacks the crystal's symmetry. For 107 bulk crystals with that warning, the HSE06 gaps were within 0.1 eV of VASP's. Its effect on the slabs is untested.", "warnings": ["Nothing tests how far the two crystals would react in time, or whether this interface could be grown. Other faces, endings or oxygen contents can give very different values."], "caution": "Some of these results are doubtful; see the notes after them.", "substrate": {"formula": "SrO", "space_group": "Fm-3m", "lattice_lengths_A": [5.149, 5.149, 5.149], "face": "(100)", "cells_in_the_ending": 1, "outer_planes_before_relaxing": "SrO, SrO at 2.6 Å", "on_the_relaxed_bare_face": "each element's outermost atom lies at a depth of 0.0 Å for Sr and 0.1 Å for O", "hse06_gap_eV": 4.77, "r2scan_rvv10_gap_without_spin_orbit_coupling_eV": 3.75, "spin_orbit_coupling_included": true, "bare_ionisation_energy_eV": 4.81, "bare_electron_affinity_eV": 0.04}, "film": {"formula": "PbTiO3", "space_group": "Pm-3m", "lattice_lengths_A": [3.93, 3.93, 3.93], "face": "(100)", "cells_in_the_ending": 1, "outer_planes_before_relaxing": "TiO₂, PbO at 2.0 Å", "on_the_relaxed_bare_face": "each element's outermost atom lies at a depth of 0.0 Å for O, 0.1 Å for Ti and 1.7 Å for Pb", "note": "The lattice lengths are the unstrained crystal's, and the bare levels the strained film's.", "hse06_gap_eV": 2.71, "r2scan_rvv10_gap_without_spin_orbit_coupling_eV": 1.91, "spin_orbit_coupling_included": true, "bare_ionisation_energy_eV": 6.18, "bare_electron_affinity_eV": 3.47}, "fit": "4 cells of PbTiO₃(100) on 5 of SrO(100), with [001] along [01-3], in 66.3 Å² and 170 atoms; the film is strained by +3.6% and +3.6% in the plane and −2.3% along its normal", "values": {"valence_offset_eV": 0.18, "conduction_offset_eV": -1.89, "work_of_separation_J_per_m2": 1.44, "shortest_distance_across_A": 1.83, "interface_dipole_eV": 1.55, "alignment": "straddling (type I), with the lower conduction edge in PbTiO₃ and the higher valence edge in PbTiO₃"}, "standard_errors": {}, "definitions": {"valence_offset_eV": "The film's valence edge less the substrate's.", "conduction_offset_eV": "The film's conduction edge less the substrate's.", "work_of_separation_J_per_m2": "The energy to part the interface into two relaxed slabs, with the film still strained.", "shortest_distance_across_A": "The shortest distance between an atom of the substrate and one of the film.", "interface_dipole_eV": "How far joining raises the film's levels against the substrate's, from where a common vacuum level puts them."}, "search": ["the learned potential PET-MAD, with D3's dispersion, relaxed 32 placings of 2 pairs of endings, and has a work of separation of 1.45 J/m² for this one", "SrO ends, before relaxing and in one cell of its face, in SrO, SrO at 2.6 Å", "PbTiO₃ ends, before relaxing and in one cell of its face, in TiO₂, PbO at 2.0 Å"], "other_endings": ["in the same DFT with PbTiO₃ ending in PbO, TiO₂ at 2.0 Å, which ranks 0.84 J/m² behind: valence offset +0.54 eV, conduction offset −1.52 eV, dipole +1.13 eV and work of separation 0.59 J/m², with a bare ionisation energy of 5.40 eV for PbTiO₃ and Pb–O nearest across (its joined cell's furthest atom, of Pb, moved 0.73 Å)"], "bonding": "shortest distance across 1.83 Å (Ti–O, the film's atom first); contacts within 1.17 times their covalent radii and 0.7 Å of both atoms' shortest: Ti–O 3.0 per nm² at 1.83–1.84 Å, O–Sr 16.6 per nm² at 2.53–2.96 Å, Ti–Sr 1.5 per nm² at 3.35 Å", "structure": {"cell_A": [[3.641, 7.282, 0.0], [-7.282, 3.641, 0.0], [0.0, 0.0, 50.4]], "symbols": "Sr O Sr O Sr O Sr O Sr O Sr O Sr O Sr O Sr O Sr O Sr O Sr O Sr O Sr O Sr O Sr O Sr O Sr O Sr O Sr O Sr O Sr O Sr O Sr O Sr O Sr O Sr O Sr O Sr O Sr O Sr O Sr O Sr O Sr O Sr O Pb O Ti O O Pb O Ti O O Pb O Ti O O Pb O Ti O O Pb O Ti O O Pb O Ti O O Pb O Ti O O Pb O Ti O O Pb O Ti O O Pb O Ti O O Pb O Ti O O Pb O Ti O O Pb O Ti O O Pb O Ti O O Pb O Ti O O Pb O Ti O O Pb O Ti O O Pb O Ti O O Pb O Ti O O Pb O Ti O O", "substrate_atoms": 70, "positions_from_the_learned_potential_A": [[-3.64, 3.64, 7.43], [-1.82, 5.46, 7.5], [-1.82, 5.46, 9.98], [-3.64, 3.64, 9.98], [-3.64, 3.64, 12.56], [-1.82, 5.46, 12.56], [-1.82, 5.46, 15.14], [-3.64, 3.64, 15.14], [-3.64, 3.64, 17.71], [-1.82, 5.46, 17.71], [-1.82, 5.43, 20.26], [-3.66, 3.6, 20.26], [-3.42, 3.68, 23.11], [-1.74, 5.46, 22.63], [-3.64, 7.28, 7.43], [-1.82, 9.1, 7.5], [-1.82, 9.1, 9.98], [-3.64, 7.28, 9.98], [-3.64, 7.28, 12.56], [-1.82, 9.1, 12.56], [-1.82, 9.1, 15.14], [-3.64, 7.28, 15.14], [-3.64, 7.28, 17.71], [-1.82, 9.1, 17.71], [-1.83, 9.12, 20.29], [-3.65, 7.33, 20.34], [-3.7, 6.99, 22.95], [-1.97, 8.98, 23.1], [3.64, 7.28, 7.43], [-5.46, 5.46, 7.5], [-5.46, 5.46, 9.98], [-0.0, 0.0, 9.98], [0.0, 0.0, 12.56], [-5.46, 5.46, 12.56], [-5.46, 5.46, 15.14], [0.0, 0.0, 15.14], [0.0, 0.0, 17.71], [-5.46, 5.46, 17.71], [-5.46, 5.45, 20.27], [-3.64, 10.87, 20.34], [0.03, 0.26, 22.93], [-5.43, 5.39, 22.65], [-0.0, 3.64, 7.43], [1.82, 5.46, 7.5], [1.82, 5.46, 9.98], [-0.0, 3.64, 9.98], [-0.0, 3.64, 12.56], [1.82, 5.46, 12.56], [1.82, 5.46, 15.14], [-0.0, 3.64, 15.14], [-0.0, 3.64, 17.71], [1.82, 5.46, 17.71], [1.82, 5.45, 20.29], [0.05, 3.68, 20.26], [-0.09, 3.65, 23.12], [1.74, 5.61, 23.18], [-0.0, 7.28, 7.43], [-1.82, 1.82, 7.5], [-1.82, 1.82, 9.98], [-0.0, 7.28, 9.98], [-0.0, 7.28, 12.56], [-1.82, 1.82, 12.56], [-1.82, 1.82, 15.14], [-0.0, 7.28, 15.14], [-0.0, 7.28, 17.71], [-1.82, 1.82, 17.71], [-1.81, 1.86, 20.26], [-0.01, 7.29, 20.29], [-0.04, 7.32, 22.79], [-1.81, 1.81, 22.64], [-1.19, 5.52, 42.89], [0.93, 6.21, 42.97], [1.26, 6.33, 41.15], [-0.85, 7.09, 41.11], [0.03, 4.44, 41.12], [-1.38, 5.46, 39.11], [0.96, 6.22, 39.17], [1.07, 6.26, 37.25], [-0.75, 7.17, 37.25], [0.16, 4.44, 37.25], [-1.66, 5.35, 35.33], [1.07, 6.26, 35.33], [1.07, 6.26, 33.41], [-0.75, 7.17, 33.41], [0.16, 4.44, 33.41], [-1.66, 5.35, 31.49], [1.07, 6.26, 31.49], [0.91, 6.27, 29.56], [-0.67, 7.24, 29.53], [0.24, 4.43, 29.55], [-1.66, 5.45, 26.42], [1.37, 6.13, 27.73], [1.79, 5.81, 25.01], [-1.04, 7.35, 25.17], [0.49, 4.72, 25.52], [-3.01, 1.88, 42.89], [-0.89, 2.57, 42.97], [-0.56, 2.69, 41.15], [-2.67, 3.45, 41.11], [1.85, 8.08, 41.12], [-3.2, 1.82, 39.11], [-0.86, 2.57, 39.17], [-0.75, 2.62, 37.25], [-2.57, 3.53, 37.25], [1.98, 8.08, 37.25], [0.16, 8.99, 35.33], [-0.75, 2.62, 35.33], [-0.75, 2.62, 33.41], [-2.57, 3.53, 33.41], [1.98, 8.08, 33.41], [0.16, 8.99, 31.49], [-0.75, 2.62, 31.49], [-0.96, 2.59, 29.6], [-2.52, 3.48, 29.59], [2.03, 8.07, 29.6], [-0.23, 8.98, 27.86], [-0.72, 2.53, 27.61], [-1.05, 2.02, 25.88], [-1.85, 3.38, 25.12], [1.93, 7.63, 25.35], [-4.83, 7.34, 42.89], [-2.71, 8.03, 42.97], [-2.38, 8.15, 41.15], [-4.49, 8.91, 41.11], [-3.61, 6.26, 41.12], [-5.02, 7.28, 39.11], [-2.68, 8.04, 39.17], [-2.57, 8.08, 37.25], [-4.39, 8.99, 37.25], [-3.48, 6.26, 37.25], [-5.3, 7.17, 35.33], [-2.57, 8.08, 35.33], [-2.57, 8.08, 33.41], [-4.39, 8.99, 33.41], [-3.48, 6.26, 33.41], [-5.3, 7.17, 31.49], [-2.57, 8.08, 31.49], [-2.69, 7.9, 29.54], [-4.25, 9.01, 29.63], [-3.46, 6.26, 29.6], [1.5, 3.78, 27.71], [-2.41, 8.3, 27.7], [-2.03, 8.78, 24.93], [-3.85, 8.71, 25.29], [-3.61, 5.67, 25.09], [-6.66, 3.7, 42.89], [-4.53, 4.39, 42.97], [-4.2, 4.51, 41.15], [-6.31, 5.27, 41.11], [-1.79, 9.9, 41.12], [-6.84, 3.64, 39.11], [-4.5, 4.4, 39.17], [-4.39, 4.44, 37.25], [-6.21, 5.35, 37.25], [-1.66, 9.9, 37.25], [-3.48, 10.81, 35.33], [-4.39, 4.44, 35.33], [-4.39, 4.44, 33.41], [-6.21, 5.35, 33.41], [-1.66, 9.9, 33.41], [-3.48, 10.81, 31.49], [-4.39, 4.44, 31.49], [-4.54, 4.53, 29.58], [-6.16, 5.35, 29.64], [-5.14, 2.71, 29.53], [-3.67, 10.46, 27.93], [-4.5, 4.62, 27.58], [-4.94, 4.83, 25.86], [0.67, 1.83, 25.28], [-4.84, 3.07, 25.33]], "relaxed_positions_A": [[-3.64, 3.64, 7.43], [-1.82, 5.46, 7.5], [-1.82, 5.46, 9.98], [-3.64, 3.64, 9.98], [-3.64, 3.64, 12.56], [-1.82, 5.46, 12.56], [-1.82, 5.46, 15.14], [-3.64, 3.64, 15.14], [-3.64, 3.64, 17.71], [-1.82, 5.46, 17.71], [-1.82, 5.43, 20.26], [-3.66, 3.6, 20.27], [-3.44, 3.68, 23.1], [-1.75, 5.46, 22.64], [-3.64, 7.28, 7.43], [-1.82, 9.1, 7.5], [-1.82, 9.1, 9.98], [-3.64, 7.28, 9.98], [-3.64, 7.28, 12.56], [-1.82, 9.1, 12.56], [-1.82, 9.1, 15.14], [-3.64, 7.28, 15.14], [-3.64, 7.28, 17.71], [-1.82, 9.1, 17.71], [-1.83, 9.12, 20.28], [-3.66, 7.33, 20.35], [-3.7, 6.99, 22.94], [-1.98, 8.98, 23.11], [3.64, 7.28, 7.43], [-5.46, 5.46, 7.5], [-5.46, 5.46, 9.98], [-0.0, 0.0, 9.98], [0.0, 0.0, 12.56], [-5.46, 5.46, 12.56], [-5.46, 5.46, 15.14], [0.0, 0.0, 15.14], [0.0, 0.0, 17.71], [-5.46, 5.46, 17.71], [-5.46, 5.45, 20.26], [-3.65, 10.87, 20.35], [0.03, 0.25, 22.92], [-5.43, 5.39, 22.64], [-0.0, 3.64, 7.43], [1.82, 5.46, 7.5], [1.82, 5.46, 9.98], [-0.0, 3.64, 9.98], [0.0, 3.64, 12.56], [1.82, 5.46, 12.56], [1.82, 5.46, 15.14], [0.0, 3.64, 15.14], [0.0, 3.64, 17.71], [1.82, 5.46, 17.71], [1.81, 5.45, 20.29], [0.04, 3.68, 20.28], [-0.1, 3.64, 23.11], [1.74, 5.6, 23.17], [-0.0, 7.28, 7.43], [-1.82, 1.82, 7.5], [-1.82, 1.82, 9.98], [-0.0, 7.28, 9.98], [0.0, 7.28, 12.56], [-1.82, 1.82, 12.56], [-1.82, 1.82, 15.14], [0.0, 7.28, 15.14], [0.0, 7.28, 17.71], [-1.82, 1.82, 17.71], [-1.81, 1.86, 20.26], [-0.01, 7.3, 20.3], [-0.04, 7.33, 22.8], [-1.81, 1.82, 22.63], [-1.18, 5.52, 42.89], [0.95, 6.21, 42.96], [1.28, 6.33, 41.14], [-0.83, 7.09, 41.11], [0.05, 4.44, 41.11], [-1.36, 5.46, 39.11], [0.98, 6.21, 39.16], [1.09, 6.26, 37.25], [-0.73, 7.17, 37.25], [0.18, 4.44, 37.25], [-1.64, 5.35, 35.33], [1.09, 6.26, 35.33], [1.09, 6.26, 33.41], [-0.73, 7.17, 33.41], [0.18, 4.44, 33.41], [-1.64, 5.35, 31.49], [1.09, 6.26, 31.49], [0.92, 6.24, 29.55], [-0.64, 7.26, 29.53], [0.25, 4.44, 29.54], [-1.67, 5.46, 26.43], [1.38, 6.13, 27.73], [1.78, 5.8, 24.99], [-1.05, 7.35, 25.17], [0.49, 4.72, 25.53], [-3.0, 1.88, 42.89], [-0.87, 2.57, 42.96], [-0.54, 2.69, 41.14], [-2.65, 3.45, 41.11], [1.87, 8.08, 41.11], [-3.18, 1.82, 39.11], [-0.84, 2.57, 39.16], [-0.73, 2.62, 37.25], [-2.55, 3.53, 37.25], [2.0, 8.08, 37.25], [0.18, 8.99, 35.33], [-0.73, 2.62, 35.33], [-0.73, 2.62, 33.41], [-2.55, 3.53, 33.41], [2.0, 8.08, 33.41], [0.18, 8.99, 31.49], [-0.73, 2.62, 31.49], [-0.94, 2.58, 29.59], [-2.52, 3.45, 29.59], [2.08, 8.06, 29.59], [-0.22, 8.99, 27.84], [-0.7, 2.55, 27.61], [-1.06, 2.01, 25.88], [-1.84, 3.37, 25.12], [1.93, 7.62, 25.31], [-4.82, 7.34, 42.89], [-2.69, 8.03, 42.96], [-2.36, 8.15, 41.14], [-4.47, 8.91, 41.11], [-3.59, 6.26, 41.11], [-5.0, 7.28, 39.11], [-2.66, 8.04, 39.16], [-2.55, 8.08, 37.25], [-4.37, 8.99, 37.25], [-3.46, 6.26, 37.25], [-5.28, 7.17, 35.33], [-2.55, 8.08, 35.33], [-2.55, 8.08, 33.41], [-4.37, 8.99, 33.41], [-3.46, 6.26, 33.41], [-5.28, 7.17, 31.49], [-2.55, 8.08, 31.49], [-2.68, 7.91, 29.53], [-4.24, 9.01, 29.63], [-3.43, 6.26, 29.61], [1.5, 3.78, 27.66], [-2.4, 8.3, 27.69], [-2.04, 8.78, 24.93], [-3.86, 8.68, 25.29], [-3.61, 5.65, 25.09], [-6.64, 3.7, 42.89], [-4.51, 4.39, 42.96], [-4.18, 4.51, 41.14], [-6.29, 5.27, 41.11], [-1.77, 9.9, 41.11], [-6.82, 3.64, 39.11], [-4.48, 4.39, 39.16], [-4.37, 4.44, 37.25], [-6.19, 5.35, 37.25], [-1.64, 9.9, 37.25], [-3.46, 10.81, 35.33], [-4.37, 4.44, 35.33], [-4.37, 4.44, 33.41], [-6.19, 5.35, 33.41], [-1.64, 9.9, 33.41], [-3.46, 10.81, 31.49], [-4.37, 4.44, 31.49], [-4.52, 4.53, 29.57], [-6.13, 5.36, 29.63], [-5.15, 2.72, 29.52], [-3.65, 10.46, 27.92], [-4.45, 4.6, 27.58], [-4.94, 4.83, 25.87], [0.67, 1.83, 25.27], [-4.85, 3.07, 25.33]], "largest_force_eV_per_A": 0.013}, "notes_on_the_results": {"warnings": ["The joined cell has rearranged, moving an atom of Pb in PbTiO₃ by 1.2 Å, and another search could end elsewhere.", "The crystals have begun to react or mix, and the values include that. These atoms have lost at least half of their shortest bonds to their own crystal, and are bonded to the other: 4 O of PbTiO₃ (from Ti to Sr)."]}, "run_times": ["structure search with the learned potential PET-MAD and D3 (170 atoms): 790 s on 16 vCPUs (AMD EPYC).", "r²SCAN+rVV10 potentials and edges of a bulk crystal in our DFT code, 2 runs (2 to 5 atoms): 6 to 7 s each on 16 vCPUs (AMD EPYC, Intel Xeon).", "HSE06 band edges of a bulk crystal in our DFT code, 2 runs (2 to 5 atoms): 5 to 6 s each on 16 vCPUs (AMD EPYC, Intel Xeon).", "r²SCAN+rVV10 relaxation of a slab in our DFT code, 5 runs (70 to 170 atoms): 30 to 658 s each on 16 vCPUs (AMD EPYC, Intel Xeon).", "r²SCAN+rVV10 single point of a slab in our DFT code, 5 runs (70 to 170 atoms): 36 to 297 s each on 16 vCPUs (AMD EPYC, Intel Xeon)."]}